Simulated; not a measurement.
{"property": "ideal tensile strength", "host": "Pd2Al3", "host_structure": "D5₁₃", "load": "tension along [2 -1 -1 0]", "series": ["Ideal strengths of D5₁₃ Pd2Al3", "The ideal strength of D5₁₃ crystals in tension along [2 -1 -1 0]"], "definition": "The crystal is stretched along [2 -1 -1 0], which is z, with its atoms and the other five stresses relaxed. The x axis is along [0 1 -1 0]. The ideal strength is the first peak of the true stress against the engineering strain, along a path that keeps the cell's periodicity and the symmetry that the load leaves. It is an upper bound for a crystal with no defects, and real ones usually fail far below it.", "method": "r²SCAN, PBEsol and RPBE each relaxed the crystal and followed its own path, in VASP 6.6.1 (a patched build), in a cell of 5 atoms with 1,152 k-points and Methfessel–Paxton smearing of 0.2 eV. All values are from plane waves to 600 eV and the PAW datasets Pd_sv_GW and Al. Stresses were corrected for the basis's Pulay stress. An optimiser of ours relaxed whatever the load's symmetry leaves free, until what was left should change the stress by about 1% or 0.02 GPa, though a point, even the peak, can be some 6% high where the crystal is about to give way. The highest point was then nudged, within that symmetry, and relaxed again more tightly. A fall of under 2% or 0.12 GPa isn't counted as a peak. The peak is the highest calculated point, so its strain can be off by half a step, and its stress can be about 2% low. The runs had no spin, and at the highest stress a start from parallel moments found no lower state. r²SCAN's path was tested near its highest stress, and further back if it was unstable there. The test took the phonons by finite displacements (Phonopy), at the 4 wavevectors of a supercell of 20 atoms with 128 k-points, and long waves in every direction from the elastic constants under that stress. It misses instabilities at other wavevectors, and any that has healed by that strain. Wavevectors are in the conventional cell's reciprocal vectors. A long wave's stiffness isn't given where a phonon at Γ is imaginary. There is no spin–orbit coupling, zero-point motion or temperature.", "known_errors": "On the cases calculated so far, the main method missed its check against published measurements, most of them taken from abstracts or at second hand: the limit in tension should be at least the strength of the best whiskers, nanowires and sheets, and was 2.4 times that at the median of 31 axes. But it was over 10% below in 5, mostly fcc metals along [1 1 0], whose measurements are themselves doubtful. Over all, the order was right in 84% of the pairs whose measurements differ by over 30%. In a sample of cases, a finer k-mesh with less smearing moved most peaks by under 1%, but several metals' by up to 7%. Where a curve pauses, the mesh can also decide whether that pause counts as the first peak, and so change the value severalfold. Single points in a second code, our DFT code, on the same structures gave most peak stresses within 2%, and all over 1 GPa within 6%. A metal's first slope is less certain than its peak. ", "peak_stress_GPa": {"r2SCAN": 21.3, "PBEsol": 20.8, "RPBE": 17.3}, "agreement": "The methods span 4 GPa, or 20% of their mean size.", "strain_at_the_peak_percent": {"r2SCAN": 20.0, "PBEsol": 22.5, "RPBE": 20.0}, "how_the_path_ends": {"r2SCAN, PBEsol and RPBE": "The stress passes through a smooth peak."}, "earlier_instability": "In r²SCAN the path becomes unstable at about 13.7% strain and 18.8 GPa, which is 88% of its highest stress, by a soft phonon at q = (0, 0.5, 0). Beyond that the crystal would leave this path. It may fail there, or turn into a less symmetric form that carries more, which wasn't followed.", "peak_stress_over_modulus_under_this_load_r2SCAN": 0.112, "unstrained_crystal": {"space_group": "P-3m1 (164)", "conventional_cell_to_which_the_indices_refer": {"r2SCAN": {"a_ang": 4.214, "c_ang": 5.16, "gamma": 120.0}, "PBEsol": {"a_ang": 4.207, "c_ang": 5.151, "gamma": 120.0}, "RPBE": {"a_ang": 4.275, "c_ang": 5.236, "gamma": 120.0}}, "modulus_under_this_load_from_the_elastic_constants_r2SCAN_GPa": 190, "the_same_from_a_parabola_through_the_path's_first_three_points_r2SCAN_GPa": 192, "structure_r2SCAN": {"cell_ang": [[0.0, 0.0, 4.214], [3.65, 0.0, -2.107], [0.0, 5.16, 0.0]], "atoms_ang": ["Pd 2.433 0.811 0.000", "Pd 1.217 4.349 2.107", "Al 0.000 0.000 0.000", "Al 2.433 3.332 0.000", "Al 1.217 1.828 2.107"]}}, "path_r2SCAN": {"columns": ["strain_percent", "stress_GPa", "energy_meV_per_atom", "volume_change_percent", "strain_along_x_percent", "strain_along_y_percent", "the_Pd–Al_bond_that_stretches_most_ang"], "rows": ["0.0 | -0.01 | 0.0 | 0.0 | 0.0 | 0.0 | 2.565", "1.0 | 1.88 | 0.9 | 0.5 | -0.3 | -0.2 | 2.579", "2.5 | 4.58 | 5.7 | 1.2 | -0.7 | -0.5 | 2.601", "5.0 | 8.72 | 22.1 | 2.6 | -1.3 | -1.0 | 2.641", "7.5 | 12.4 | 47.6 | 4.0 | -1.9 | -1.3 | 2.681", "10.0 | 15.6 | 81.2 | 5.7 | -2.4 | -1.6 | 2.723", "12.5 | 18.0 | 121.1 | 7.2 | -2.8 | -1.9 | 2.765", "15.0 | 19.8 | 165.7 | 8.9 | -3.1 | -2.3 | 2.809", "17.5 | 20.9 | 213.3 | 10.6 | -3.3 | -2.6 | 2.853", "20.0 | 21.3 | 262.5 | 12.3 | -3.6 | -2.9 | 2.897", "22.5 | 21.3 | 312.0 | 13.9 | -3.9 | -3.3 | 2.942", "25.0 | 21.0 | 360.9 | 15.8 | -4.0 | -3.5 | 2.988", "27.5 | 20.5 | 408.5 | 17.6 | -4.1 | -3.9 | 3.033"]}, "tests_of_stability_r2SCAN": {"columns": ["strain_percent", "lowest_phonon", "stiffness_of_the_softest_long_wave_GPa"], "rows": ["10.0 | 1.87 THz at q = (0, 0.5, 0) | 28.0", "12.5 | 1.25 THz at q = (0, 0.5, 0) | 23.2", "15.0 | 1.32i THz at q = (0, 0.5, 0) | 16.3", "17.5 | 2.36i THz at q = (0, 0.5, 0) | –"]}, "path_PBEsol_strain_percent_and_stress_GPa": "0.0 0.0; 1.0 1.82; 2.5 4.43; 5.0 8.44; 7.5 12.0; 10.0 15.0; 12.5 17.4; 15.0 19.2; 17.5 20.2; 20.0 20.7; 22.5 20.8; 25.0 20.6; 27.5 20.2", "path_RPBE_strain_percent_and_stress_GPa": "0.0 -0.05; 1.0 1.59; 2.5 3.85; 5.0 7.3; 7.5 10.3; 10.0 12.9; 12.5 14.9; 15.0 16.3; 17.5 17.0; 20.0 17.3; 22.5 17.2; 25.0 17.0", "at_the_highest_stress_r2SCAN": {"space_group": "C2/m (12)", "stresses_xx_yy_zz_yz_xz_xy_GPa_tension_positive": [-0.01, -0.01, 21.3, 0.0, 0.0, 0.02], "bonds_in_the_cell_with_their_lengths_unstrained_and_here_ang": ["4 Pd–Al: 2.56 to 2.90", "4 Pd–Al: 2.64 to 2.94", "4 Al–Al: 3.04 to 3.33", "2 Al–Al: 2.86 to 3.10", "2 Pd–Pd: 2.92 to 3.14", "2 Pd–Al: 2.64 to 2.65", "1 Al–Al: 2.86 to 2.83", "2 more sets", "2 Pd–Al: 2.64 to 2.53", "2 Al–Al: 3.04 to 2.90", "2 Pd–Al: 2.56 to 2.43"], "structure": {"cell_ang": [[0.0, 0.0, 5.057], [3.517, 0.011, -2.528], [0.016, 5.009, 0.0]], "atoms_ang": ["Pd 2.313 0.754 0.000", "Pd 1.220 4.267 2.528", "Al 0.000 0.000 0.000", "Al 2.307 3.231 0.000", "Al 1.226 1.790 2.528"]}}, "run_times": ["r²SCAN relaxation of the crystal, in VASP (5 atoms): 465 s on 32 vCPUs (Intel Xeon).", "r²SCAN relaxations along the path, in VASP, 2 runs (5 atoms): 428 to 1,210 s each on 32 vCPUs (Intel Xeon).", "r²SCAN single point at the peak, and a trial of moments, in VASP (5 atoms): 247 s on 32 vCPUs (AMD EPYC).", "r²SCAN phonons and stiffness of the unstrained crystal, in VASP (30 atoms): 3,166 s on 32 vCPUs (AMD EPYC).", "r²SCAN phonons and stiffness of the strained crystal, in VASP, 4 runs (20 atoms): 4,215 to 6,074 s each on 32 vCPUs (AMD EPYC, Intel Xeon).", "PBEsol relaxation of the crystal, in VASP (5 atoms): 77 s on 32 vCPUs (Intel Xeon).", "PBEsol relaxations along the path, in VASP (5 atoms): 480 s on 32 vCPUs (AMD EPYC).", "RPBE relaxation of the crystal, in VASP (5 atoms): 69 s on 32 vCPUs (AMD EPYC).", "RPBE relaxations along the path, in VASP (5 atoms): 702 s on 32 vCPUs (Intel Xeon)."]}